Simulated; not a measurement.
{"material": "Pm-3m PbTiO₃(110) on Pnma LaGaO₃(100)", "family": "junctions of semiconductors and insulators", "design": {"substrate": "LaGaO3", "film": "PbTiO3 Pm-3m", "fit": 1}, "method": "One abrupt interface between two stoichiometric slabs in vacuum, at 0 K, with the film strained to the substrate. Indices are on the axes of each space group's standard setting. Each crystal was relaxed beforehand in r²SCAN+rVV10 in VASP. The learned potential PET-MAD ranked its faces and endings, and with D3 chose the arrangement, and but for magnetic metals and some other magnets set the film's thinning and inner displacements and each slab's far face, which DFT holds as they are. r²SCAN+rVV10 in our DFT code (PAW, 480 eV, dipole correction) relaxed up to 6 Å on each side of the interface, and the same atoms of each slab alone, for up to three pairs of endings. The values are those of the pair with the highest work of separation less the cost of its two cuts, which is the potential's less what the bare slabs gain in DFT. Band edges are those of the unstrained bulk crystals in HSE06, plus any spin–orbit shift from r²SCAN in VASP, lined up by the atoms' potentials in each slab's middle, and followed to the interface along any field there.", "check_against_measurements": {"summary": "The valence offsets were compared with published measurements on 103 pairs, whatever face was measured, and the conduction offsets on 40, many of them derived from measured gaps. They were 0.91 and 0.93 eV off (root mean square). Half of the valence offsets were within 0.38 eV, but 19 missed by over 1 eV, and the worst by 3.9 eV. Sorted afterwards, those with a face that is said to be made neutral by a partly filled plane, or with a warning of a field, did no better than predicting no change, and those with a gap of over 6 eV were about 1.2 eV off. The work and the dipole are unchecked. About a fifth of the library was added after this comparison: most of its magnets, ordered alloys and semimetals, every crystal of over 24 atoms, and those with Pr, Nd or a noble gas.", "properties": {"valence offset": {"bar": "missed, with a mean error in a change of 0.92 eV, against a bar of 0.35 and 1.76 for predicting no change", "least_change_taken_as_resolved": "0.95 eV"}, "conduction offset": {"bar": "missed, with a mean error in a change of 0.70 eV, against a bar of 0.35 and 1.42 for predicting no change", "least_change_taken_as_resolved": "0.95 eV"}}}, "warnings": ["Nothing tests how far the two crystals would react in time, or whether this interface could be grown. Other faces, endings or oxygen contents can give very different values."], "caution": "Some of these results are doubtful; see the notes after them.", "substrate": {"formula": "LaGaO3", "space_group": "Pnma", "lattice_lengths_A": [5.491, 7.771, 5.51], "face": "(100)", "cells_in_the_ending": 1, "outer_planes_before_relaxing": "O₂, La₂Ga₂O₂ at 1.2 Å, O₄ at 2.6 Å (the cut goes through a plane of O₄, and leaves it partly filled, with O₂)", "on_the_relaxed_bare_face": "each element's outermost atom lies at a depth of 0.0 Å for O, 0.8 Å for La and 1.0 Å for Ga", "hse06_gap_eV": 5.5, "r2scan_rvv10_gap_without_spin_orbit_coupling_eV": 4.46, "spin_orbit_coupling_included": true, "bare_ionisation_energy_eV": 7.53, "bare_electron_affinity_eV": 2.03}, "film": {"formula": "PbTiO3", "space_group": "Pm-3m", "lattice_lengths_A": [3.93, 3.93, 3.93], "face": "(110)", "cells_in_the_ending": 1, "outer_planes_before_relaxing": "O, PbTiO at 1.4 Å, O₂ at 2.8 Å (the cut goes through a plane of O₂, and leaves it partly filled, with O)", "on_the_relaxed_bare_face": "each element's outermost atom lies at a depth of 0.0 Å for O, 0.5 Å for Pb and 1.3 Å for Ti", "note": "The lattice lengths are the unstrained crystal's, and the bare levels the strained film's.", "hse06_gap_eV": 2.71, "r2scan_rvv10_gap_without_spin_orbit_coupling_eV": 1.91, "spin_orbit_coupling_included": true, "bare_ionisation_energy_eV": 6.58, "bare_electron_affinity_eV": 3.87}, "fit": "2 cells of PbTiO₃(110) on 1 of LaGaO₃(100), with [1-10] along [001], in 42.8 Å² and 140 atoms; the film is strained by −0.8% and −1.1% in the plane and +0.9% along its normal", "values": {"valence_offset_eV": 0.92, "conduction_offset_eV": -1.88, "work_of_separation_J_per_m2": 2.93, "shortest_distance_across_A": 1.91, "interface_dipole_eV": -0.03, "alignment": "straddling (type I), with the lower conduction edge in PbTiO₃ and the higher valence edge in PbTiO₃"}, "standard_errors": {"valence_offset_eV": 0.06, "conduction_offset_eV": 0.06, "interface_dipole_eV": 0.02, "shortest_distance_across_A": 0.04}, "definitions": {"valence_offset_eV": "The film's valence edge less the substrate's.", "conduction_offset_eV": "The film's conduction edge less the substrate's.", "work_of_separation_J_per_m2": "The energy to part the interface into two relaxed slabs, with the film still strained.", "shortest_distance_across_A": "The shortest distance between an atom of the substrate and one of the film.", "interface_dipole_eV": "How far joining raises the film's levels against the substrate's, from where a common vacuum level puts them.", "standard_errors": "Rough allowances for tied endings, a field in a slab, charge in r²SCAN's bands or a semimetal's gap on the k-mesh. They aren't statistical, and leave out the method's own error."}, "search": ["the learned potential PET-MAD, with D3's dispersion, relaxed 32 placings of 2 pairs of endings, and has a work of separation of 2.98 J/m² for this one", "LaGaO₃ ends, before relaxing and in one cell of its face, in O₂, La₂Ga₂O₂ at 1.2 Å, O₄ at 2.6 Å (the cut goes through a plane of O₄, and leaves it partly filled, with O₂)", "PbTiO₃ ends, before relaxing and in one cell of its face, in O, PbTiO at 1.4 Å, O₂ at 2.8 Å (the cut goes through a plane of O₂, and leaves it partly filled, with O)"], "other_endings": ["in the same DFT with LaGaO₃ ending in O₂, La₂Ga₂O₂ at 1.5 Å, O₄ at 2.9 Å (the cut goes through a plane of O₄, and leaves it partly filled, with O₂), which ranks 0.03 J/m² behind: valence offset +0.80 eV, conduction offset −2.00 eV, dipole −0.07 eV and work of separation 2.93 J/m², with a bare ionisation energy of 7.45 eV for LaGaO₃ and O–Ga nearest across (its joined cell's furthest atom, of O, moved 2.89 Å; less sure, for a rearranged joined cell and a rearranged bare slab)", "another pair of endings ties with the first, in this ranking or in the potential's alone, so its values could have come first"], "bonding": "shortest distance across 1.91 Å (Ti–O, the film's atom first); contacts within 1.17 times their covalent radii and 0.7 Å of both atoms' shortest: Ti–O 4.7 per nm² at 1.91 Å, O–Ga 4.7 per nm² at 1.95 Å, O–La 9.3 per nm² at 2.62–2.71 Å", "structure": {"cell_A": [[5.51, 0.0, 0.0], [0.0, 7.771, 0.0], [0.0, 0.0, 51.2]], "symbols": "O O La O Ga Ga O La O O O O La O Ga Ga O La O O O O La O Ga Ga O La O O O O La O Ga Ga O La O O O O La O Ga Ga O La O O O O La O Ga Ga O La O O O O La O Ga Ga O La O O O Pb Ti O O O Pb Ti O O O Pb Ti O O O Pb Ti O O O Pb Ti O O O Pb Ti O O O Pb Ti O O O Pb Ti O O O Pb Ti O O O Pb Ti O O O Pb Ti O O O Pb Ti O O O Pb Ti O O O Pb Ti O O", "substrate_atoms": 70, "positions_from_the_learned_potential_A": [[1.03, 3.97, 6.53], [1.03, 7.69, 6.53], [0.16, 1.94, 7.37], [3.16, 5.83, 7.38], [2.61, 7.7, 7.57], [2.61, 3.96, 7.57], [2.6, 1.94, 7.55], [0.06, 5.83, 7.59], [4.29, 3.67, 8.62], [4.29, 0.22, 8.63], [1.59, 4.15, 9.16], [1.59, 7.5, 9.16], [2.84, 1.94, 10.08], [5.15, 5.83, 10.23], [5.51, 7.76, 10.24], [5.51, 3.9, 10.24], [0.35, 1.94, 10.22], [2.75, 5.83, 10.44], [4.01, 3.6, 11.49], [4.01, 0.29, 11.49], [1.23, 4.17, 11.79], [1.23, 7.48, 11.79], [5.48, 1.94, 12.89], [3.14, 5.83, 12.96], [2.76, 0.0, 13.01], [2.76, 3.89, 13.01], [2.37, 1.94, 13.06], [0.03, 5.83, 13.14], [4.28, 3.6, 14.24], [4.28, 0.29, 14.24], [1.52, 4.17, 14.53], [1.52, 7.48, 14.53], [2.78, 1.94, 15.64], [5.13, 5.83, 15.71], [0.0, 0.0, 15.76], [0.0, 3.89, 15.76], [0.38, 1.94, 15.81], [2.73, 5.83, 15.88], [3.99, 3.6, 16.98], [3.99, 0.29, 16.98], [1.23, 4.17, 17.28], [1.23, 7.48, 17.28], [5.48, 1.94, 18.38], [3.14, 5.83, 18.45], [2.76, 0.0, 18.5], [2.76, 3.89, 18.5], [2.37, 1.94, 18.55], [0.03, 5.83, 18.63], [4.25, 3.61, 19.75], [4.25, 0.27, 19.75], [1.5, 4.17, 19.99], [1.5, 7.48, 19.99], [2.79, 1.94, 21.16], [5.16, 5.83, 21.22], [0.01, 0.01, 21.23], [0.01, 3.88, 21.23], [0.38, 1.94, 21.26], [2.73, 5.83, 21.33], [4.05, 3.6, 22.52], [4.05, 0.29, 22.51], [1.28, 4.13, 22.7], [1.28, 7.53, 22.7], [5.5, 1.94, 23.91], [3.09, 5.83, 23.86], [2.76, 7.77, 23.97], [2.76, 3.88, 23.97], [2.45, 1.94, 24.0], [0.02, 5.83, 24.03], [4.29, 3.77, 25.24], [4.3, 0.12, 25.24], [1.67, 3.89, 44.67], [2.97, 1.94, 43.63], [0.34, 3.89, 43.57], [5.37, 1.95, 43.76], [4.0, 3.89, 42.29], [1.28, 3.88, 42.02], [0.24, 1.94, 40.66], [2.92, 3.89, 40.8], [2.71, 1.94, 40.75], [1.39, 3.88, 39.34], [4.14, 3.89, 39.34], [2.77, 1.94, 37.94], [0.01, 3.88, 37.94], [0.01, 1.94, 37.94], [4.14, 3.88, 36.54], [1.39, 3.89, 36.54], [0.01, 1.94, 35.14], [2.76, 3.88, 35.14], [2.76, 1.94, 35.14], [1.39, 3.88, 33.74], [4.14, 3.89, 33.74], [2.77, 1.94, 32.34], [0.01, 3.88, 32.34], [0.01, 1.94, 32.34], [4.23, 3.89, 30.9], [1.47, 3.91, 30.98], [5.32, 1.93, 29.57], [2.66, 3.87, 29.52], [2.83, 1.94, 29.6], [1.42, 3.9, 28.15], [4.19, 3.8, 28.12], [2.62, 1.92, 26.62], [5.44, 3.86, 26.75], [0.21, 1.95, 26.59], [1.44, 4.1, 25.4], [1.67, 0.0, 44.67], [2.97, 5.83, 43.63], [0.34, 7.77, 43.57], [5.37, 5.83, 43.76], [4.0, 0.0, 42.29], [1.28, 7.77, 42.02], [0.24, 5.83, 40.66], [2.92, 0.0, 40.8], [2.71, 5.83, 40.75], [1.39, 7.77, 39.34], [4.14, 0.0, 39.34], [2.77, 5.82, 37.94], [0.01, 7.77, 37.94], [0.01, 5.83, 37.94], [4.14, 7.77, 36.54], [1.39, 0.0, 36.54], [0.01, 5.82, 35.14], [2.76, 7.77, 35.14], [2.76, 5.83, 35.14], [1.39, 7.77, 33.74], [4.14, 0.0, 33.74], [2.77, 5.82, 32.34], [0.01, 7.77, 32.34], [0.01, 5.83, 32.34], [4.23, 7.77, 30.9], [1.47, 7.75, 30.98], [5.33, 5.81, 29.6], [2.66, 7.77, 29.53], [2.89, 5.83, 29.52], [1.41, 7.77, 28.15], [4.18, 0.1, 28.12], [2.6, 5.82, 26.69], [5.44, 7.76, 26.76], [5.44, 5.83, 26.71], [1.45, 7.57, 25.4]], "relaxed_positions_A": [[1.03, 3.97, 6.53], [1.03, 7.69, 6.53], [0.16, 1.94, 7.37], [3.16, 5.83, 7.38], [2.61, 7.7, 7.57], [2.61, 3.96, 7.57], [2.6, 1.94, 7.55], [0.06, 5.83, 7.59], [4.29, 3.67, 8.62], [4.29, 0.22, 8.63], [1.59, 4.15, 9.16], [1.59, 7.5, 9.16], [2.84, 1.94, 10.08], [5.15, 5.83, 10.23], [5.51, 7.76, 10.24], [5.51, 3.9, 10.24], [0.35, 1.94, 10.22], [2.75, 5.83, 10.44], [4.01, 3.6, 11.49], [4.01, 0.29, 11.49], [1.23, 4.17, 11.79], [1.23, 7.48, 11.79], [5.48, 1.94, 12.89], [3.14, 5.83, 12.96], [2.76, 0.0, 13.01], [2.76, 3.89, 13.01], [2.37, 1.94, 13.06], [0.03, 5.83, 13.14], [4.28, 3.6, 14.24], [4.28, 0.29, 14.24], [1.52, 4.17, 14.53], [1.52, 7.48, 14.53], [2.78, 1.94, 15.64], [5.13, 5.83, 15.71], [0.0, 0.0, 15.76], [0.0, 3.89, 15.76], [0.38, 1.94, 15.81], [2.73, 5.83, 15.88], [3.99, 3.6, 16.98], [3.99, 0.29, 16.98], [1.23, 4.17, 17.28], [1.23, 7.48, 17.28], [5.48, 1.94, 18.38], [3.14, 5.83, 18.45], [2.76, 0.0, 18.5], [2.76, 3.89, 18.5], [2.37, 1.94, 18.55], [0.03, 5.83, 18.63], [4.25, 3.61, 19.75], [4.26, 0.28, 19.75], [1.5, 4.18, 19.99], [1.51, 7.48, 20.0], [2.79, 1.94, 21.16], [5.15, 5.83, 21.23], [0.01, 0.01, 21.24], [0.01, 3.87, 21.24], [0.38, 1.94, 21.27], [2.73, 5.83, 21.34], [4.05, 3.6, 22.52], [4.05, 0.29, 22.52], [1.28, 4.14, 22.71], [1.27, 7.51, 22.71], [5.51, 1.94, 23.9], [3.1, 5.83, 23.87], [2.76, 7.77, 23.98], [2.76, 3.88, 23.99], [2.43, 1.94, 23.98], [0.02, 5.83, 24.02], [4.28, 3.75, 25.25], [4.28, 0.14, 25.25], [1.67, 3.89, 44.68], [2.97, 1.94, 43.63], [0.33, 3.89, 43.57], [5.37, 1.95, 43.76], [4.0, 3.89, 42.29], [1.27, 3.89, 42.02], [0.24, 1.94, 40.66], [2.92, 3.89, 40.8], [2.71, 1.94, 40.75], [1.39, 3.88, 39.35], [4.14, 3.89, 39.35], [2.77, 1.94, 37.94], [0.01, 3.88, 37.94], [0.01, 1.94, 37.95], [4.14, 3.88, 36.54], [1.39, 3.89, 36.54], [0.01, 1.94, 35.14], [2.76, 3.88, 35.14], [2.76, 1.94, 35.14], [1.39, 3.88, 33.74], [4.14, 3.89, 33.74], [2.77, 1.94, 32.34], [0.01, 3.88, 32.34], [0.01, 1.94, 32.34], [4.22, 3.89, 30.91], [1.46, 3.92, 30.98], [5.35, 1.93, 29.56], [2.68, 3.87, 29.53], [2.8, 1.94, 29.59], [1.42, 3.92, 28.15], [4.19, 3.78, 28.13], [2.66, 1.93, 26.67], [5.46, 3.87, 26.74], [0.22, 1.94, 26.61], [1.43, 4.11, 25.4], [1.67, 0.0, 44.68], [2.97, 5.83, 43.63], [0.33, 7.77, 43.57], [5.37, 5.83, 43.76], [4.0, 0.0, 42.29], [1.27, 7.77, 42.02], [0.24, 5.83, 40.66], [2.92, 0.0, 40.8], [2.71, 5.83, 40.75], [1.39, 7.77, 39.35], [4.14, 0.0, 39.35], [2.77, 5.82, 37.94], [0.01, 7.77, 37.94], [0.01, 5.83, 37.95], [4.14, 7.77, 36.54], [1.39, 0.0, 36.54], [0.01, 5.82, 35.14], [2.76, 7.77, 35.14], [2.76, 5.83, 35.14], [1.39, 7.77, 33.74], [4.14, 0.0, 33.74], [2.77, 5.82, 32.34], [0.01, 7.77, 32.34], [0.01, 5.83, 32.34], [4.22, 7.78, 30.91], [1.46, 7.74, 30.98], [5.36, 5.81, 29.58], [2.68, 7.76, 29.53], [2.89, 5.83, 29.52], [1.41, 7.75, 28.15], [4.18, 0.11, 28.12], [2.64, 5.82, 26.72], [5.46, 7.77, 26.74], [5.4, 5.83, 26.71], [1.44, 7.56, 25.41]], "largest_force_eV_per_A": 0.013}, "notes_on_the_results": {"warnings": ["LaGaO₃'s bare levels, and so the dipole, are those of its partly filled plane, and may be far from a real surface's. So may the line-up, where the crystals hardly bond.", "PbTiO₃'s bare levels, and so the dipole, are those of its partly filled plane, and may be far from a real surface's. So may the line-up, where the crystals hardly bond."]}, "run_times": ["structure search with the learned potential PET-MAD and D3 (140 atoms): 308 s on 16 vCPUs (Intel Xeon).", "r²SCAN+rVV10 potentials and edges of a bulk crystal in our DFT code, 2 runs (5 to 20 atoms): 6 to 7 s each on 16 vCPUs (AMD EPYC).", "HSE06 band edges of a bulk crystal in our DFT code (20 atoms): 12 s on 60 vCPUs (AMD EPYC).", "HSE06 band edges of a bulk crystal in our DFT code (5 atoms): 5 s on 16 vCPUs (AMD EPYC).", "r²SCAN+rVV10 relaxation of a slab in our DFT code, 5 runs (70 to 140 atoms): 63 to 471 s each on 16 vCPUs (AMD EPYC).", "r²SCAN+rVV10 single point of a slab in our DFT code, 5 runs (70 to 140 atoms): 51 to 246 s each on 16 vCPUs (AMD EPYC)."]}